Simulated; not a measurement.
{"formula": "Fr3AlH6", "space_group": "Fm-3m", "property": "orbital make-up of the electronic states", "method": {"name": "r²SCAN, with Löwdin's projections of the states", "program": "our DFT code", "known_error": "In our tests on 61 crystals, our DFT code and VASP agreed within 0.05 eV on a centre and 1 point on a share nine times in ten, but another choice of orbitals often changes a share by 10 to 60% of itself, and typically moves a centre by 0.1 eV, or by 0.3 for an early metal's d and 0.7 for a metal's p."}, "notes": ["Our DFT code projects the states on free atoms' orbitals, made orthogonal by Löwdin's method, and our own script averages over energy, so counts and shares are approximate.", "A shell's centre is the mean energy of the middle 80% of its filled states, over all its element's atoms, and its marks are the means around their 10% and 90% points. Its count includes its share of the bonds, so a formally empty shell has one too.", "Energies are from the valence-band top, and states are counted down to −12 eV, or −17 for Al 3p. A shell may have gaps between its marks, so its centre is a mean and needn't be a level. Weight in a distant band can pull a mark far out, and the centre too.", "The shares of the highest filled and the lowest empty state are means over any states that are degenerate with them. Those within 0.3 eV can differ, since a flatter band nearby can outweigh that state.", "The values leave out spin–orbit coupling.", "The remaining notes are on the crystal's structure and ground state.", "Nearly all the compounds of Fr from which the hull is built are copies of like elements' compounds, so a missing competing phase is likelier than usual.", "The gap in r²SCAN is typically 20 to 30% too narrow, by our tests."], "caution": "Some of these results are doubtful; see the notes after them.", "structure": {"cell": {"a": 9.382}, "sites": [["Fr", "4a", 0, 0, 0], ["Fr", "8c", 0.25, 0.25, 0.25], ["Al", "4b", 0.5, 0.5, 0.5], ["H", "24e", 0.3106, 0, 0]], "relaxed_in": "r²SCAN", "starting_structure": "a guess, made by putting other elements into another crystal's structure, with its cell estimated from like compounds, by learned potentials and a fit to DFT's volumes"}, "values": {"filled_shells": {"Al 3p": {"electrons_per_atom": 2.2, "centre_eV": -2.21, "lower_mark_eV": -4.3, "upper_mark_eV": -2.0}, "H 1s": {"electrons_per_atom": 1.4, "centre_eV": -1.69, "lower_mark_eV": -5.5, "upper_mark_eV": -0.2}}, "shares_within_0.3_eV_of_the_valence_band_top_percent": {"H 1s": 92, "the rest": 8}, "shares_within_0.3_eV_of_the_conduction_band_bottom_percent": {"H 1s": 1, "the rest": 99}, "shares_of_the_highest_filled_state_percent": {"H 1s": 94, "the rest": 6}, "shares_of_the_lowest_empty_state_percent": {"the rest": 100}}, "ground_state": {"method": "r²SCAN", "program": "our DFT code", "energy_above_hull_meV_per_atom": 11, "magnetic_order": "none"}, "notes_on_the_results": {"notes": ["The rest of the states lies in shells that aren't named, such as most elements' outer s, or in no orbital, as between the atoms. At the conduction-band bottom it is so large that the named shells are a poor description. Most metals' empty p shells aren't projected on, so their neighbours' counts and shares take in part of that weight.", "The remaining notes are on the crystal's structure and ground state.", "The crystal's relaxation began in space group Immm with 10 atoms in the primitive cell, and ended within 0.03 Å of the higher symmetry of space group Fm-3m."]}, "run_times": {"this_property": ["Our DFT code, r²SCAN single point with density of states (10 atoms, 5×5×5 k-mesh, 10×10×10 k-mesh for the density of states): 15 s on 16 vCPUs (Intel Xeon)."]}}